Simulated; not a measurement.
{"property": "nucleation of a metal on a surface: a small cluster, flat against heaped", "metal": "Mo", "atoms": 6, "substrate": "Ir(111)", "series": ["Mo clusters on Ir(111), by the number of atoms", "Clusters of 6 atoms on Ir(111), by the metal", "Clusters of 6 Mo atoms, by the substrate"], "slab": "The slab was cut from the bulk crystal, and its lowest 32 atoms are held. Its cell has 64 atoms.", "method": "Plane-wave PAW DFT, with a dipole correction, a 3×3 k-mesh and 0.15 eV of Gaussian smearing, from which the energies are extrapolated to none. r²SCAN+rVV10 (cutoff 570 eV) chose the structures. RPBE (420 eV) and PBEsol (420 eV) relaxed those again wherever they give a value, with no wider search. Each of these has its own lattice constant. In the DFT code each final energy had a search for lower electronic states with collinear spins, which doesn't try every magnetic order. There is no spin–orbit, zero-point or thermal term, and no vibrations were calculated. The free atom is in each method's lowest state, which needn't be the real atom's.", "search": "The learned potentials PET-MAD-S v1.6.0 and PET-OMat-S v1.0.0 (with D3) relaxed 200 random, grown and altered starts, and any that split or came within 4.3 Å of its periodic image was dropped. r²SCAN+rVV10 at 450 eV on a 2×2 k-mesh shifted off Γ began to relax 19 of their low structures, and went on with 5, of which 3 had the full settings. A potential also chose some of the relaxations' steps, but every structure here ends on DFT's own forces (at most 0.06 eV/Å, or 0.08 in the other relaxed methods).", "definitions": "A cluster is heaped if an atom sits on top of others, or stands over 1.2 Å above one and clearly further from the slab, so an upright one counts. Any other is called flat, and can be tilted, puckered or even three-dimensional. Either may be a saddle. One under which a bond of the slab has parted counts apart, as reacted. Reactions, alloying and defects weren't searched for. But for their difference, the energies are of the lower of flat and heaped, and a positive binding is a gain.", "known_errors": "This method missed our own marks against measurements. In r²SCAN+rVV10, dimers' binding on metals had a median error of 47% (0.09 eV; always guessing the measured median gives 34%), too strong in 6 of 14, with the right sign in 10 of 11 changes over 0.1 eV. Lone atoms' binding, nearly all on metals, had a median error of 26% (0.53 eV; always guessing the measured median gives 15%), too strong in 21 of 26, with the right sign in 48 of 62 changes over 0.1 eV. Whether the flat cluster of six is the lower gave the observed wetting in 50 of 59 pairs, and wrongly said 'wets' in 9 and 'does not wet' in 0, while guessing that metals alone are wetted gets 50. No nitride, silica or passivated face was among these. A search of twice the effort from another seed, on 25 random pairs of this sort, ended over 0.1 eV lower for 8 of 129 structures and as much higher for 1 (by at most 1.2 eV, or 11% of that one's binding against free atoms). It found 6 forms that the first hadn't, and missed 3. With a denser mesh (and a metal one layer thicker) or a wider sheet, the binding per atom of 12 clusters of four against free atoms moved by at most 0.09 eV (2%). Heaped less flat moved by at most 0.11 eV (10% of its mean size), but for one case whose new search missed the lowest heap, by 2.0 eV.", "doubts": ["Some of these results are doubtful; see the notes after them."], "energies_eV": {"heaped less flat, for the whole cluster (positive if flat is lower)": {"r²SCAN+rVV10": 0.83, "RPBE": 0.55, "PBEsol": 0.82}, "binding per atom, against lone adatoms": {"r²SCAN+rVV10": 0.33, "RPBE": 0.28, "PBEsol": 0.42}, "binding of the last atom, against a lone adatom": {"r²SCAN+rVV10": 0.28, "RPBE": 0.18, "PBEsol": 0.37}, "energy per atom over the bulk metal": {"r²SCAN+rVV10": 0.82, "RPBE": 0.78, "PBEsol": 0.86}, "binding per atom, against free atoms": {"r²SCAN+rVV10": 5.16, "RPBE": 4.87, "PBEsol": 6.26}, "binding against two clusters, of 4 and 2 atoms": {"r²SCAN+rVV10": 1.02, "RPBE": 0.85, "PBEsol": 1.11}, "binding against two clusters, of 3 and 3 atoms": {"r²SCAN+rVV10": 0.09, "RPBE": -0.05, "PBEsol": 0.22}}, "agreement_on_the_sign": {"heaped less flat, for the whole cluster (positive if flat is lower)": "all 3 methods agree", "binding per atom, against lone adatoms": "all 3 methods agree"}, "structures_in_r²SCAN+rVV10": {"surface_cell_ang": [[10.84, 0.0], [5.42, 9.39]], "flat": {"shape": "planar", "raised_atoms": 0, "distances_between_neighbours_ang": [2.57, 2.57, 2.57, 2.57, 2.57, 2.57, 2.67, 2.67, 2.67], "each_atom's_nearest_in_the_slab_ang": ["Ir 2.60, Ir 2.61, Ir 2.62", "Ir 2.60, Ir 2.61, Ir 2.62", "Ir 2.49, Ir 2.49, Ir 2.66", "Ir 2.60, Ir 2.61, Ir 2.62", "Ir 2.49, Ir 2.49, Ir 2.67", "Ir 2.49, Ir 2.49, Ir 2.66"], "heights_over_the_clean_slab's_highest_atom_but_H_ang": [2.16, 2.16, 2.06, 2.16, 2.06, 2.06], "largest_move_of_a_slab_atom_but_H_ang": 0.11, "bader_charge_e": 2.78, "atoms'_Hirshfeld_moments_muB": [0.0, 0.0, 0.0, 0.0, 0.0, 0.0], "moment_of_the_cell_muB": 0.0, "work_function_eV": 4.01, "binding_within_the_cluster_lifted_off_and_frozen_eV": 9.35, "binding_of_that_frozen_cluster_to_the_slab_eV": 21.64, "distance_to_its_periodic_image_ang": 5.7, "atoms_from_its_middle_ang": ["Mo 1.33 -0.77 0.05", "Mo 0.00 1.54 0.05", "Mo 2.57 1.48 -0.05", "Mo -1.34 -0.77 0.05", "Mo 0.00 -2.96 -0.05", "Mo -2.57 1.48 -0.05"], "nearest_slab_atoms_ang": ["Ir -1.35 2.40 -2.01", "Ir -2.76 -0.03 -2.01", "Ir 1.35 2.40 -2.02", "Ir 2.76 -0.03 -2.01", "Ir -1.41 -2.37 -2.01", "Ir 1.41 -2.37 -2.02", "Ir 0.00 0.00 -2.04", "Ir -4.11 2.37 -2.04", "Ir 4.11 2.37 -2.04", "Ir 0.00 -4.74 -2.03"]}, "heaped": {"shape": "three-dimensional", "raised_atoms": 1, "distances_between_neighbours_ang": [2.35, 2.46, 2.48, 2.49, 2.5, 2.6, 2.6, 2.8, 2.8, 2.81], "each_atom's_nearest_in_the_slab_ang": ["Ir 2.60, Ir 2.61, Ir 2.64", "Ir 2.59, Ir 2.61, Ir 2.66", "Ir 2.51, Ir 2.53, Ir 2.65", "Ir 2.58, Ir 2.61, Ir 2.66", "Ir 3.85", "Ir 2.51, Ir 2.53, Ir 2.64"], "heights_over_the_clean_slab's_highest_atom_but_H_ang": [2.16, 2.16, 2.07, 2.15, 3.96, 2.07], "largest_move_of_a_slab_atom_but_H_ang": 0.12, "bader_charge_e": 2.55, "atoms'_Hirshfeld_moments_muB": [0.0, 0.0, 0.0, 0.0, 0.0, 0.0], "moment_of_the_cell_muB": 0.0, "work_function_eV": 3.64, "binding_within_the_cluster_lifted_off_and_frozen_eV": 12.0, "binding_of_that_frozen_cluster_to_the_slab_eV": 18.16, "distance_to_its_periodic_image_ang": 5.7, "atoms_from_its_middle_ang": ["Mo 0.99 -0.56 -0.27", "Mo -1.82 -0.57 -0.27", "Mo -0.51 -2.69 -0.36", "Mo -0.42 1.86 -0.27", "Mo -0.32 0.17 1.53", "Mo 2.08 1.79 -0.36"], "nearest_slab_atoms_ang": ["Ir -1.87 -2.10 -2.38", "Ir 0.89 2.68 -2.38", "Ir 2.32 0.26 -2.35", "Ir 0.94 -2.14 -2.35", "Ir -0.47 0.27 -2.31", "Ir 3.63 2.64 -2.32", "Ir -0.47 -4.46 -2.32", "Ir -3.23 0.30 -2.36", "Ir -1.87 2.65 -2.36"]}}, "lone_adatom": {"binding_against_the_free_atom_eV": {"r²SCAN+rVV10": 4.83, "RPBE": 4.59, "PBEsol": 5.84}, "in_r²SCAN+rVV10": {"each_atom's_nearest_in_the_slab_ang": ["Ir 2.35, Ir 2.35, Ir 2.35"], "heights_over_the_clean_slab's_highest_atom_but_H_ang": [1.75], "largest_move_of_a_slab_atom_but_H_ang": 0.17, "bader_charge_e": 0.83, "atoms'_Hirshfeld_moments_muB": [0.0], "moment_of_the_cell_muB": 0.0, "work_function_eV": 4.55}}, "free_atom's_unpaired_electrons": {"r²SCAN+rVV10": 6.0, "RPBE": 6.0, "PBEsol": 6.0}, "bulk_metal_cohesive_energy_eV": {"r²SCAN+rVV10": 5.99, "RPBE": 5.65, "PBEsol": 7.12}, "clean_slab_in_r²SCAN+rVV10": {"work_function_eV": 5.57}, "other_runs": "Those of the lone adatom, the clean slab and the other references are in this pair's record of two atoms, and each smaller cluster's in its own.", "notes_on_the_results": {"doubts": ["With 4 Mo a reacted structure lies lower in r²SCAN+rVV10, so the intact ones that the energies use are only metastable."]}, "run_times": ["search for a cluster's structures on the learned potential PET-MAD-S v1.6.0 (70 atoms): 806 s on 8 vCPUs (AMD EPYC).", "search for a cluster's structures on the learned potential PET-OMat-S v1.0.0 (70 atoms): 464 s on 8 vCPUs (AMD EPYC).", "r²SCAN+rVV10 points of a first look at a cluster (first steps chosen on PET-MAD-S v1.6.0, corrected to them), in the DFT code, 12 runs (70 atoms): 261 to 1,871 s each on 8 vCPUs (AMD EPYC, Intel Xeon).", "r²SCAN+rVV10 points of a first look at a cluster (first steps chosen on PET-OMat-S v1.0.0, corrected to them), in the DFT code, 7 runs (70 atoms): 294 to 734 s each on 8 vCPUs (AMD EPYC, Intel Xeon).", "r²SCAN+rVV10 points that relax a cluster (first steps chosen on PET-OMat-S v1.0.0, corrected to them), in the DFT code, 2 runs (70 atoms): 146 to 1,371 s each on 8 vCPUs (Intel Xeon).", "r²SCAN+rVV10 points that relax a cluster (first steps chosen on PET-MAD-S v1.6.0, corrected to them), in the DFT code (70 atoms): 227 s on 8 vCPUs (Intel Xeon).", "r²SCAN+rVV10 points that relax a cluster, with the search for lower states (first steps chosen on PET-OMat-S v1.0.0, corrected to them), in the DFT code (70 atoms): 1,576 s on 16 vCPUs (AMD EPYC).", "r²SCAN+rVV10 points that relax a cluster, with the search for lower states (first steps chosen on PET-MAD-S v1.6.0, corrected to them), in the DFT code, 2 runs (70 atoms): 935 to 2,578 s each on 16 vCPUs (AMD EPYC).", "RPBE points that relax a cluster, with the search for lower states (first steps chosen on PET-OMat-S v1.0.0, corrected to them), in the DFT code (70 atoms): 786 s on 16 vCPUs (Intel Xeon).", "PBEsol points that relax a cluster, with the search for lower states (first steps chosen on PET-OMat-S v1.0.0, corrected to them), in the DFT code (70 atoms): 626 s on 16 vCPUs (Intel Xeon).", "r²SCAN+rVV10 single points of a cluster lifted off its slab, with the search for lower states, in the DFT code, 2 runs (6 atoms): 371 to 1,649 s each on 8 vCPUs (AMD EPYC, Intel Xeon).", "RPBE points that relax a cluster, with the search for lower states (first steps chosen on PET-MAD-S v1.6.0, corrected to them), in the DFT code (70 atoms): 524 s on 16 vCPUs (Intel Xeon).", "PBEsol points that relax a cluster, with the search for lower states (first steps chosen on PET-MAD-S v1.6.0, corrected to them), in the DFT code (70 atoms): 695 s on 16 vCPUs (Intel Xeon)."]}